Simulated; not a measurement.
{"formula": "KGdO2", "space_group": "P6_3/mmc", "property": "effective masses", "method": {"name": "r²SCAN without spin–orbit coupling or phonons, as the bare bands' conductivity masses, averaged over each edge's carriers at 300 K", "program": "The DFT code and BoltzTraP2 26.3.1", "known_error": "We have no test on magnets or on bands as narrow as its holes', whose masses depend strongly on the functional, and whose real carriers often hop as small polarons."}, "notes": ["A carrier's mass is the harmonic mean over directions.", "The distance to the next band is the least at one k-point, among the states within 0.1 eV of the edge.", "The masses are averaged over magnetic domains.", "Spin–orbit coupling on its heavy atoms can change the masses markedly.", "The moments are held in their order, which a real crystal may have lost at 300 K. Another order, even of nearly the same energy, can halve or double a heavy mass.", "The remaining notes are on the crystal's structure and ground state.", "The gap in r²SCAN is typically 20 to 30% too narrow, by our tests.", "r²SCAN can choose the wrong magnetic order, or give one to a crystal that really has none."], "structure": {"cell": {"a": 3.511, "c": 12.467}, "sites": [["K", "2c", "1/3", "2/3", 0.25], ["Gd", "2a", 0, 0, 0], ["O", "4f", "1/3", "2/3", 0.5943]], "relaxed_in": "r²SCAN", "starting_structure": "a guess, made by putting other elements into another crystal's structure, and relaxing or resizing it with learned potentials"}, "values": {"electron_mass_mₑ": 0.94, "electron_masses_by_direction_mₑ": {"in the ab plane": 0.99, "along c": 0.85}, "electron_density_of_states_mass_mₑ": 1.7, "effective_density_of_conduction_states_at_300_K_per_cm3": 5.6e+19, "distance_to_the_next_conduction_band_of_its_spin_eV": 0.0, "hole_mass_mₑ": 4.0, "hole_masses_by_direction_mₑ": {"in the ab plane": 2.8, "along c": 33}, "hole_density_of_states_mass_mₑ": 10, "effective_density_of_valence_states_at_300_K_per_cm3": 8.3e+20, "distance_to_the_next_valence_band_of_its_spin_eV": 0.0}, "ground_state": {"method": "r²SCAN", "program": "dft", "energy_above_hull_meV_per_atom": 0, "magnetic_order": "antiferromagnetic"}, "notes_on_the_results": {"notes": ["The magnetic cell is twice as large as the crystal's primitive cell. That folds the bands, so the next band can be the same one, brought from another wavevector."]}, "run_times": {"this_property": ["r²SCAN single point with band energies, 6 runs (16 atoms, 162 k-points, spin-polarised): from 17 s (bands at 19 k-points) to 63 s (bands at 247 k-points) on 16 vCPUs, summing to 4.0 min.", "BoltzTraP2, band interpolation and Boltzmann transport (16 atoms, 24 bands, 527 irreducible k-points): 29 s on 4 vCPUs (AMD EPYC).", "Together these used 66 vCPU-minutes."]}}